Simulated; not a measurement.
{"material": "Fm-3m Co₂MnGe(110) on Ibam SiSe₂(010)", "family": "metals on semiconductors and insulators", "design": {"substrate": "SiSe2", "film": "Co2MnGe", "fit": 1}, "method": "One abrupt interface between two stoichiometric slabs in vacuum, at 0 K, with the film strained to the substrate. Indices are on the axes of each space group's standard setting. Each crystal was relaxed beforehand in r²SCAN+rVV10 in VASP. The learned potential PET-MAD ranked its faces and endings, and with D3 chose the arrangement, and but for magnetic metals and some other magnets set the film's thinning and inner displacements and each slab's far face, which DFT holds as they are. r²SCAN+rVV10 in our DFT code (PAW, 480 eV, dipole correction) relaxed up to 6 Å on each side of the interface, and the same atoms of each slab alone, for up to three pairs of endings. The values are those of the pair with the highest work of separation less the cost of its two cuts, which is the potential's less what the bare slabs gain in DFT. Band edges are those of the unstrained bulk crystals in HSE06, plus any spin–orbit shift from r²SCAN in VASP, lined up by the atoms' potentials in each slab's middle, and followed to the interface along any field there.", "check_against_measurements": {"summary": "The barriers were compared with published measurements on 249 pairs, whatever face was measured and with a pair's two barriers related by its measured gap, and were 0.45 eV off for electrons and 0.53 for holes (root mean square), with the largest misses on wide gaps. Their differences between two substrates under one metal beat predicting none, though for electrons only narrowly without the gaps of over 5 eV, but those between two metals on one substrate didn't: they were 0.44 eV off against 0.38, though 70% of those measured at 0.2 eV or more had the right sign. The works were compared with those of 62 pairs, mostly from liquid drops on ceramics or glass and then raised by 28% (the median by which the solid metals' calculated surface energies exceed their liquids' measured surface tensions), and were 0.76 J/m² too high on average, most of all on nitrides, SiC and diamond, and their differences were worse than predicting none (1.04 against 0.54 J/m²). The dipole is unchecked. Where two metals' barriers were calculated to differ by 0.65 eV or more, the measured difference was typically a third of that, so a ranking of metals is the calculation's, and may not hold in real contacts. The 25 electron barriers that were calculated at 0.6 eV or less, with 1.5 eV or more for holes, were 0.5 eV too low on average. About a fifth of the library was added after this comparison: most of its magnets, ordered alloys and semimetals, every crystal of over 24 atoms, and those with Pr, Nd or a noble gas. Eleven electron barriers with those metals, seven of them Cr's, were then 0.77 eV off, or 0.43 without Cr on BN, which was 2.2 eV too low. Three more were stopped unfinished.", "properties": {"electron barrier": {"bar": "missed, with an error in a change of substrate of 0.63 eV, against a bar of 0.40 and 1.31 for predicting no change", "least_change_taken_as_resolved": "0.65 eV"}, "hole barrier": {"bar": "missed, with an error in a change of substrate of 0.80 eV, against a bar of 0.40 and 1.71 for predicting no change", "least_change_taken_as_resolved": "0.8 eV"}}, "failed": {"a barrier's change between two metals on one substrate": "an error of 0.44 eV, against a bar of 0.40 and 0.38 for predicting no change", "work of separation": "an error in a change of 1.04 J/m², against a bar of 0.45 and 0.54 for predicting no change"}}, "known_limit": "Against measurements of liquid metals on crystals with a gap, this method's works of separation did worse than predicting no change. They are those of ideal, clean faces, and can be many times the measured ones, above all on diamond, SiC and nitrides. Our DFT code often warns that a k-mesh, which is shifted off Γ, lacks the crystal's symmetry. For 107 bulk crystals with that warning, the HSE06 gaps were within 0.1 eV of VASP's. Its effect on the slabs is untested.", "warnings": ["r²SCAN often makes a magnetic metal's moments too large, as it may Co₂MnGe's.", "Nothing tests how far the two crystals would react in time, or whether this interface could be grown. Other faces, endings or oxygen contents can give very different values."], "caution": "Some of these results are doubtful; see the notes after them.", "substrate": {"formula": "SiSe2", "space_group": "Ibam", "lattice_lengths_A": [6.008, 9.642, 5.851], "face": "(010)", "cells_in_the_ending": 1, "outer_planes_before_relaxing": "Se₂, Si₂ at 1.2 Å, Se₂ at 2.4 Å", "on_the_relaxed_bare_face": "each element's outermost atom lies at a depth of 0.0 Å for Se and 1.2 Å for Si", "hse06_gap_eV": 2.66, "r2scan_rvv10_gap_without_spin_orbit_coupling_eV": 2.04, "spin_orbit_coupling_included": true, "bare_ionisation_energy_eV": 6.22, "bare_electron_affinity_eV": 3.56}, "film": {"formula": "Co2MnGe", "space_group": "Fm-3m", "lattice_lengths_A": [5.669, 5.669, 5.669], "face": "(110)", "cells_in_the_ending": 1, "outer_planes_before_relaxing": "Co₂MnGe, Co₂MnGe at 2.0 Å", "on_the_relaxed_bare_face": "each element's outermost atom lies at a depth of 0.0 Å for Mn, 0.0 Å for Co and 0.0 Å for Ge", "note": "The lattice lengths are the unstrained crystal's, and the bare levels the strained film's.", "bare_work_function_eV": 4.7}, "fit": "3 cells of Co₂MnGe(110) on 2 of SiSe₂(010), with [001] along [001], in 70.3 Å² and 120 atoms; the film is strained by +3.2% and −0.1% in the plane and −1.7% along its normal", "values": {"electron_barrier_eV": 0.81, "hole_barrier_eV": 1.84, "work_of_separation_J_per_m2": 0.64, "shortest_distance_across_A": 2.27, "interface_dipole_eV": 0.33}, "standard_errors": {}, "definitions": {"electron_barrier_eV": "The substrate's conduction edge less the Fermi level.", "hole_barrier_eV": "The Fermi level less the substrate's valence edge.", "work_of_separation_J_per_m2": "The energy to part the interface into two relaxed slabs, with the film still strained.", "shortest_distance_across_A": "The shortest distance between an atom of the substrate and one of the film.", "interface_dipole_eV": "How far joining raises the film's levels against the substrate's, from where a common vacuum level puts them."}, "search": ["the learned potential PET-MAD, with D3's dispersion, relaxed 32 placings, and has a work of separation of 0.65 J/m² for this one", "SiSe₂ ends, before relaxing and in one cell of its face, in Se₂, Si₂ at 1.2 Å, Se₂ at 2.4 Å", "Co₂MnGe ends, before relaxing and in one cell of its face, in Co₂MnGe, Co₂MnGe at 2.0 Å", "the potential has no spin, and was given Ni in place of Co and Cr in place of Mn", "in the search, magnetic Co₂MnGe kept its bulk's structure throughout"], "other_endings": [], "bonding": "shortest distance across 2.27 Å (Co–Si, the film's atom first); contacts within 1.17 times their covalent radii and 0.7 Å of both atoms' shortest: Co–Si 1.4 per nm² at 2.27 Å, Co–Se 4.3 per nm² at 2.38–2.70 Å, Mn–Se 4.3 per nm² at 2.46–2.74 Å, Ge–Se 1.4 per nm² at 2.74 Å", "magnetism": ["bulk Co₂MnGe is ferromagnetic, with 1.0 µB on Co and 3.2 µB on Mn and 5.0 µB for each formula unit, which came lowest from 10 collinear starts in VASP's r²SCAN before it was relaxed, by 159 meV for each magnetic atom; longer and non-collinear orders weren't tried, and the real crystal's may differ", "in our DFT code's spheres, which differ from VASP's, its magnetic atoms nearest the interface have 0.7 to 1.6 µB on Co and 3.4 to 3.6 µB on Mn, against 1.4 µB on Co and 3.7 µB on Mn at the bare face; inside the slab they have 1.0 to 1.1 µB on Co and 3.2 µB on Mn", "with spins started as in the bulk, the joined cell has 99.0 µB, and its parts 99.8"], "moments_of_the_structures_atoms_bohr_magnetons": [0.0, 0.0, 0.0, 0.0, -0.0, -0.0, 0.0, 0.0, 0.0, 0.0, 0.0, 0.0, -0.0, 0.0, 0.0, -0.0, 0.0, 0.0, 0.01, -0.0, 0.0, 0.01, -0.02, 0.01, -0.0, 0.0, 0.0, 0.0, -0.0, 0.0, 0.0, 0.0, 0.0, 0.0, -0.0, 0.0, 0.0, 0.0, 0.0, 0.0, 0.0, 0.0, 0.01, 0.0, -0.0, 0.02, 0.01, -0.02, 1.44, 1.44, 3.58, -0.07, 1.08, 1.1, 3.16, -0.04, 1.05, 1.04, 3.18, -0.05, 1.08, 1.04, 3.19, -0.04, 1.14, 1.09, 3.21, -0.04, 1.33, 1.54, 3.44, -0.06, 1.45, 1.45, 3.59, -0.07, 1.1, 1.09, 3.16, -0.04, 1.06, 1.06, 3.18, -0.05, 1.01, 1.09, 3.18, -0.04, 1.14, 1.15, 3.21, -0.04, 1.59, 1.08, 3.6, -0.05, 1.44, 1.44, 3.58, -0.07, 1.09, 1.1, 3.16, -0.04, 1.05, 1.04, 3.19, -0.05, 1.06, 1.05, 3.15, -0.04, 1.11, 1.12, 3.16, -0.04, 1.38, 0.7, 3.53, -0.05], "structure": {"cell_A": [[5.851, 0.0, 0.0], [0.0, 12.015, 0.0], [0.0, 0.0, 43.2]], "symbols": "Se Se Si Si Se Se Se Se Si Si Se Se Se Se Si Si Se Se Se Se Si Si Se Se Se Se Si Si Se Se Se Se Si Si Se Se Se Se Si Si Se Se Se Se Si Si Se Se Co Co Mn Ge Co Co Mn Ge Co Co Mn Ge Co Co Mn Ge Co Co Mn Ge Co Co Mn Ge Co Co Mn Ge Co Co Mn Ge Co Co Mn Ge Co Co Mn Ge Co Co Mn Ge Co Co Mn Ge Co Co Mn Ge Co Co Mn Ge Co Co Mn Ge Co Co Mn Ge Co Co Mn Ge Co Co Mn Ge", "substrate_atoms": 48, "positions_from_the_learned_potential_A": [[5.85, 4.27, 6.92], [2.92, 1.77, 6.91], [4.39, 3.01, 8.14], [1.46, 3.01, 8.14], [5.85, 1.74, 9.34], [2.92, 4.28, 9.35], [2.93, 1.28, 11.8], [0.0, 4.73, 11.8], [1.46, 0.0, 13.0], [4.39, 0.0, 13.0], [2.93, 4.73, 14.19], [0.0, 1.28, 14.19], [0.0, 4.29, 16.62], [2.93, 1.72, 16.62], [4.39, 3.0, 17.82], [1.46, 3.0, 17.82], [0.0, 1.72, 19.02], [2.93, 4.29, 19.02], [3.2, 1.25, 21.2], [4.55, 4.97, 22.06], [1.75, 0.28, 22.66], [4.73, 0.25, 22.55], [2.51, 4.23, 24.49], [0.26, 1.8, 23.47], [5.85, 10.27, 6.92], [2.92, 7.78, 6.91], [4.39, 9.02, 8.14], [1.46, 9.02, 8.14], [5.85, 7.75, 9.34], [2.92, 10.29, 9.35], [2.93, 7.29, 11.8], [0.0, 10.73, 11.8], [1.46, 6.01, 13.0], [4.39, 6.01, 13.0], [2.93, 10.73, 14.19], [0.0, 7.29, 14.19], [0.0, 10.29, 16.62], [2.93, 7.73, 16.62], [4.39, 9.01, 17.82], [1.46, 9.01, 17.82], [0.0, 7.73, 19.02], [2.93, 10.29, 19.02], [1.18, 7.1, 22.46], [0.36, 10.74, 21.72], [5.61, 6.02, 24.06], [3.0, 6.1, 23.19], [3.32, 11.21, 24.07], [4.14, 7.9, 24.09], [5.2, 7.58, 36.29], [2.28, 7.58, 36.29], [0.81, 9.59, 36.29], [3.74, 9.59, 36.29], [2.28, 9.59, 34.32], [5.2, 9.59, 34.32], [3.74, 7.58, 34.32], [0.81, 7.58, 34.32], [5.2, 7.58, 32.35], [2.28, 7.58, 32.35], [0.81, 9.59, 32.35], [3.74, 9.59, 32.35], [2.28, 9.59, 30.38], [5.2, 9.59, 30.38], [3.74, 7.58, 30.38], [0.81, 7.58, 30.38], [5.2, 7.58, 28.41], [2.28, 7.58, 28.41], [0.81, 9.59, 28.41], [3.74, 9.59, 28.41], [2.28, 9.59, 26.44], [5.2, 9.59, 26.44], [3.74, 7.58, 26.44], [0.81, 7.58, 26.44], [5.2, 11.59, 36.29], [2.28, 11.59, 36.29], [0.81, 1.58, 36.29], [3.74, 1.58, 36.29], [2.28, 1.58, 34.32], [5.2, 1.58, 34.32], [3.74, 11.59, 34.32], [0.81, 11.59, 34.32], [5.2, 11.59, 32.35], [2.28, 11.59, 32.35], [0.81, 1.58, 32.35], [3.74, 1.58, 32.35], [2.28, 1.58, 30.38], [5.2, 1.58, 30.38], [3.74, 11.59, 30.38], [0.81, 11.59, 30.38], [5.2, 11.59, 28.41], [2.28, 11.59, 28.41], [0.81, 1.58, 28.41], [3.74, 1.58, 28.41], [2.28, 1.58, 26.44], [5.2, 1.58, 26.44], [3.74, 11.59, 26.44], [0.81, 11.59, 26.44], [5.2, 3.58, 36.29], [2.28, 3.58, 36.29], [0.81, 5.58, 36.29], [3.74, 5.58, 36.29], [2.28, 5.58, 34.32], [5.2, 5.58, 34.32], [3.74, 3.58, 34.32], [0.81, 3.58, 34.32], [5.2, 3.58, 32.35], [2.28, 3.58, 32.35], [0.81, 5.58, 32.35], [3.74, 5.58, 32.35], [2.28, 5.58, 30.38], [5.2, 5.58, 30.38], [3.74, 3.58, 30.38], [0.81, 3.58, 30.38], [5.2, 3.58, 28.41], [2.28, 3.58, 28.41], [0.81, 5.58, 28.41], [3.74, 5.58, 28.41], [2.28, 5.58, 26.44], [5.2, 5.58, 26.44], [3.74, 3.58, 26.44], [0.81, 3.58, 26.44]], "relaxed_positions_A": [[5.85, 4.27, 6.92], [2.92, 1.77, 6.91], [4.39, 3.01, 8.14], [1.46, 3.01, 8.14], [5.85, 1.74, 9.34], [2.92, 4.28, 9.35], [2.93, 1.28, 11.8], [0.0, 4.73, 11.8], [1.46, 0.0, 13.0], [4.39, 0.0, 13.0], [2.93, 4.73, 14.19], [0.0, 1.28, 14.19], [0.0, 4.29, 16.62], [2.93, 1.72, 16.62], [4.39, 3.0, 17.82], [1.46, 3.0, 17.82], [0.0, 1.72, 19.02], [2.93, 4.29, 19.02], [3.06, 1.27, 21.26], [5.15, 4.7, 21.72], [1.61, 0.06, 22.52], [4.56, 0.03, 22.44], [2.99, 3.88, 24.09], [0.1, 1.46, 23.62], [5.85, 10.27, 6.92], [2.92, 7.78, 6.91], [4.39, 9.02, 8.14], [1.46, 9.02, 8.14], [5.85, 7.75, 9.34], [2.92, 10.29, 9.35], [2.93, 7.29, 11.8], [0.0, 10.73, 11.8], [1.46, 6.01, 13.0], [4.39, 6.01, 13.0], [2.93, 10.73, 14.19], [0.0, 7.29, 14.19], [0.0, 10.29, 16.62], [2.93, 7.73, 16.62], [4.39, 9.01, 17.82], [1.46, 9.01, 17.82], [0.0, 7.73, 19.02], [2.93, 10.29, 19.02], [1.74, 6.83, 22.17], [0.19, 10.71, 21.36], [6.17, 5.8, 23.77], [3.56, 5.77, 22.83], [3.11, 10.74, 23.71], [4.71, 7.68, 23.59], [5.84, 7.39, 35.97], [2.91, 7.39, 35.97], [1.45, 9.39, 35.97], [4.38, 9.39, 35.97], [2.91, 9.39, 34.0], [5.84, 9.39, 34.0], [4.38, 7.39, 34.0], [1.45, 7.39, 34.0], [5.84, 7.39, 32.03], [2.91, 7.39, 32.03], [1.45, 9.39, 32.03], [4.38, 9.39, 32.03], [2.92, 9.39, 30.05], [5.83, 9.39, 30.04], [4.39, 7.38, 30.05], [1.45, 7.39, 30.05], [5.84, 7.38, 28.04], [2.95, 7.38, 28.07], [1.45, 9.38, 28.08], [4.37, 9.38, 28.03], [2.84, 9.41, 26.05], [5.88, 9.39, 26.05], [4.35, 7.39, 26.01], [1.51, 7.39, 26.16], [5.84, 11.39, 35.97], [2.91, 11.39, 35.97], [1.45, 1.38, 35.97], [4.38, 1.38, 35.97], [2.91, 1.38, 34.0], [5.84, 1.38, 34.0], [4.38, 11.39, 34.0], [1.45, 11.39, 34.0], [5.84, 11.39, 32.03], [2.91, 11.39, 32.03], [1.45, 1.38, 32.03], [4.38, 1.38, 32.03], [2.92, 1.38, 30.04], [5.83, 1.38, 30.05], [4.37, 11.39, 30.07], [1.45, 11.39, 30.06], [5.79, 11.4, 28.1], [2.93, 11.4, 28.08], [1.46, 1.38, 28.08], [4.39, 1.39, 28.03], [2.88, 1.42, 26.08], [5.95, 1.34, 25.99], [4.37, 11.4, 26.06], [1.4, 11.38, 26.27], [5.84, 3.38, 35.97], [2.91, 3.38, 35.97], [1.45, 5.39, 35.97], [4.38, 5.39, 35.97], [2.91, 5.39, 34.0], [5.84, 5.39, 34.0], [4.38, 3.38, 34.0], [1.45, 3.38, 34.0], [5.84, 3.38, 32.03], [2.91, 3.38, 32.03], [1.45, 5.39, 32.03], [4.38, 5.39, 32.03], [2.93, 5.39, 30.04], [5.83, 5.38, 30.04], [4.37, 3.38, 30.07], [1.47, 3.38, 30.05], [5.8, 3.38, 28.11], [2.95, 3.38, 28.05], [1.48, 5.39, 28.08], [4.4, 5.39, 28.0], [2.89, 5.33, 26.07], [6.01, 5.42, 26.01], [4.52, 3.41, 26.0], [1.35, 3.39, 26.23]], "largest_force_eV_per_A": 0.035}, "notes_on_the_results": {"warnings": ["The joined cell has rearranged, moving an atom of Si in SiSe₂ by 1.6 Å, and another search could end elsewhere.", "The crystals have begun to react or mix, and the values include that. These atoms have lost at least half of their shortest bonds to their own crystal, and are bonded to the other: 1 Se of SiSe₂ (from Si to Co)."]}, "run_times": ["structure search with the learned potential PET-MAD and D3 (120 atoms): 185 s on 16 vCPUs (Intel Xeon).", "r²SCAN+rVV10 potentials and edges of a bulk crystal in our DFT code (6 atoms): 6 s on 16 vCPUs (AMD EPYC).", "HSE06 band edges of a bulk crystal in our DFT code (6 atoms): 11 s on 16 vCPUs (AMD EPYC).", "r²SCAN+rVV10 relaxation of a slab in our DFT code, 4 runs (48 to 120 atoms): 32 to 3,881 s each on 16 vCPUs (AMD EPYC, Intel Xeon).", "r²SCAN+rVV10 single point of a slab in our DFT code, 2 runs (72 to 120 atoms): 130 to 508 s each on 60 vCPUs (AMD EPYC, Intel Xeon).", "r²SCAN+rVV10 single point of a slab in our DFT code (48 atoms): 57 s on 16 vCPUs (AMD EPYC)."]}